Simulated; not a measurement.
{"material": "Pnma Ca₂Sn(001) on Fm-3m MgS(100)", "family": "junctions of semiconductors and insulators", "design": {"substrate": "MgS", "film": "Ca2Sn", "fit": 1}, "method": "One abrupt interface between two stoichiometric slabs in vacuum, at 0 K, with the film strained to the substrate. Each crystal was relaxed beforehand in r²SCAN+rVV10 in VASP. The learned potential PET-MAD ranked its faces and endings, and with D3 chose the arrangement, and but for a ferromagnet set the film's thinning and inner displacements and each slab's far face, which DFT holds as they are. r²SCAN+rVV10 in our DFT code (PAW, 480 eV, dipole correction) relaxed up to 6 Å on each side of the interface, and the same atoms of each slab alone, for up to three pairs of endings. The values are those of the pair with the highest work of separation less what its two cuts cost in the potential. Band edges are those of the unstrained bulk crystals in HSE06, plus any spin–orbit shift from r²SCAN in VASP, lined up by the atoms' potentials in each slab's middle, and followed to the interface along any field there.", "check_against_measurements": {"summary": "The valence offsets were compared with published measurements on 103 pairs, whatever face was measured, and the conduction offsets on 40, many of them derived from measured gaps. They were 0.91 and 0.93 eV off (root mean square). Half of the valence offsets were within 0.38 eV, but 19 missed by over 1 eV, and the worst by 3.9 eV. Sorted afterwards, those with a face that is said to be made neutral by a partly filled plane, or with a warning of a field, did no better than predicting no change, and those with a gap of over 6 eV were about 1.2 eV off. The work and the dipole are unchecked. About a fifth of the library was added after this comparison: most of its magnets, ordered alloys and semimetals, every crystal of over 24 atoms, and those with Pr, Nd or a noble gas.", "properties": {"valence offset": {"bar": "missed, with a mean error in a change of 0.92 eV, against a bar of 0.35 and 1.76 for predicting no change", "least_change_taken_as_resolved": "0.95 eV"}, "conduction offset": {"bar": "missed, with a mean error in a change of 0.70 eV, against a bar of 0.35 and 1.42 for predicting no change", "least_change_taken_as_resolved": "0.95 eV"}}}, "known_limit": "Our DFT code often warns that a k-mesh, which is shifted off Γ, lacks the crystal's symmetry. For 107 bulk crystals with that warning, the HSE06 gaps were within 0.1 eV of VASP's. Its effect on the slabs is untested.", "warnings": ["Nothing tests whether the two crystals would react, or whether this interface could be grown. Other faces, endings or oxygen contents can give very different values."], "substrate": {"formula": "MgS", "space_group": "Fm-3m", "lattice_lengths_A": [5.18, 5.18, 5.18], "face": "(100)", "cells_in_the_ending": 1, "outer_planes_before_relaxing": "MgS, MgS at 2.6 Å", "hse06_gap_eV": 3.83, "spin_orbit_coupling_included": false, "bare_ionisation_energy_eV": 5.99, "bare_electron_affinity_eV": 2.16}, "film": {"formula": "Ca2Sn", "space_group": "Pnma", "lattice_lengths_A": [7.907, 5.04, 9.531], "face": "(001)", "cells_in_the_ending": 1, "outer_planes_before_relaxing": "Ca, Sn at 0.7 Å, Ca at 1.1 Å, Ca at 2.4 Å", "hse06_gap_eV": 0.38, "spin_orbit_coupling_included": true, "bare_ionisation_energy_eV": 2.75, "bare_electron_affinity_eV": 2.37}, "fit": "2 cells of Ca₂Sn(001) on 6 of MgS(100), with [010] along [001], in 80.5 Å² and 144 atoms; the film is strained by +2.8% and −1.7% in the plane and −0.5% along its normal", "values": {"valence_offset_eV": 2.99, "conduction_offset_eV": -0.46, "work_of_separation_J_per_m2": 0.58, "shortest_distance_across_A": 2.86, "interface_dipole_eV": -0.25, "alignment": "straddling (type I), with the lower conduction edge in Ca₂Sn and the higher valence edge in Ca₂Sn"}, "standard_errors": {}, "definitions": {"valence_offset_eV": "The film's valence edge less the substrate's.", "conduction_offset_eV": "The film's conduction edge less the substrate's.", "work_of_separation_J_per_m2": "The energy to part the interface into two relaxed slabs, with the film still strained.", "shortest_distance_across_A": "The shortest distance between an atom of the substrate and one of the film.", "interface_dipole_eV": "How far joining raises the film's levels against the substrate's, from where a common vacuum level puts them."}, "search": ["the learned potential PET-MAD, with D3's dispersion, relaxed 32 placings, and has a work of separation of 0.73 J/m² for this one", "MgS ends, before relaxing and in one cell of its face, in MgS, MgS at 2.6 Å", "Ca₂Sn ends, before relaxing and in one cell of its face, in Ca, Sn at 0.7 Å, Ca at 1.1 Å, Ca at 2.4 Å"], "other_endings": [], "bonding": "shortest distance across 2.86 Å (Ca–S, the film's atom first); contacts within 1.17 times their covalent radii and 0.7 Å of both atoms' shortest: Ca–S 7.5 per nm² at 2.86–3.27 Å, Sn–Mg 2.5 per nm² at 3.09–3.11 Å, Ca–Mg 5.0 per nm² at 3.23–3.55 Å", "structure": {"cell_A": [[3.663, 3.663, 0.0], [-10.989, 10.989, 0.0], [0.0, 0.0, 53.76]], "symbols": "Mg S Mg S Mg S Mg S Mg S Mg S Mg S Mg S Mg S Mg S Mg S Mg S Mg S Mg S Mg S Mg S Mg S Mg S Mg S Mg S Mg S Mg S Mg S Mg S Mg S Mg S Mg S Mg S Mg S Mg S Mg S Mg S Mg S Mg S Mg S Mg S Mg S Mg S Mg S Mg S Mg S Mg S Ca Sn Ca Ca Sn Ca Ca Sn Ca Ca Sn Ca Ca Sn Ca Ca Sn Ca Ca Sn Ca Ca Sn Ca Ca Sn Ca Ca Sn Ca Ca Sn Ca Ca Sn Ca Ca Sn Ca Ca Sn Ca Ca Sn Ca Ca Sn Ca Ca Sn Ca Ca Sn Ca Ca Sn Ca Ca Sn Ca", "substrate_atoms": 84, "positions_from_the_learned_potential_A": [[-3.67, 10.99, 6.96], [-5.5, 9.15, 6.77], [-5.49, 9.16, 9.38], [-7.33, 10.99, 9.46], [-7.33, 7.33, 12.03], [-5.49, 9.16, 12.03], [-5.49, 9.16, 14.62], [-3.66, 7.33, 14.62], [-7.33, 7.33, 17.21], [-5.49, 9.16, 17.21], [-5.4, 9.19, 19.77], [-7.31, 7.42, 19.82], [-7.06, 7.45, 22.27], [-5.42, 9.38, 22.4], [-7.33, 10.99, 6.96], [-5.5, 12.82, 6.77], [-5.49, 12.82, 9.38], [-7.33, 14.65, 9.46], [-7.33, 10.99, 12.03], [-9.16, 9.16, 12.03], [-5.49, 12.82, 14.62], [-7.33, 7.33, 14.62], [-7.33, 10.99, 17.21], [-5.49, 12.82, 17.21], [-9.16, 9.21, 19.67], [-7.29, 11.0, 19.8], [-7.29, 11.1, 22.23], [-9.02, 9.15, 23.05], [-0.0, 7.32, 6.96], [-1.83, 5.49, 6.77], [-1.83, 5.49, 9.38], [-3.66, 7.32, 9.46], [-3.66, 3.66, 12.03], [-1.83, 5.49, 12.03], [-1.83, 5.49, 14.62], [-0.0, 3.66, 14.62], [-3.66, 3.66, 17.21], [-1.83, 5.49, 17.21], [-1.88, 5.5, 19.67], [-0.01, 7.29, 19.81], [-0.1, 7.32, 22.23], [-1.82, 5.37, 23.05], [-3.67, 7.32, 6.96], [-1.83, 9.15, 6.77], [-1.83, 9.16, 9.38], [-3.66, 10.99, 9.46], [-3.66, 7.33, 12.03], [-1.83, 9.16, 12.03], [-5.49, 5.49, 14.62], [-0.0, 7.33, 14.62], [-3.66, 7.33, 17.21], [-1.83, 9.16, 17.21], [-1.84, 9.14, 19.83], [-3.65, 7.29, 19.92], [-3.75, 7.38, 22.83], [-1.83, 9.1, 22.43], [3.66, 3.66, 6.96], [-9.16, 12.82, 6.77], [-9.16, 12.82, 9.38], [-0.0, 3.66, 9.46], [0.0, 0.0, 12.03], [1.83, 1.83, 12.03], [1.83, 1.83, 14.62], [-7.33, 10.99, 14.62], [0.0, 0.0, 17.21], [1.83, 1.83, 17.21], [-9.14, 12.83, 19.82], [-10.95, 10.98, 19.93], [-0.04, 0.08, 22.77], [-9.08, 12.81, 22.42], [-0.0, 3.66, 6.96], [1.83, 5.49, 6.77], [1.83, 5.49, 9.38], [-0.0, 7.32, 9.46], [-0.0, 3.66, 12.03], [1.83, 5.49, 12.03], [-1.83, 1.83, 14.62], [3.66, 3.66, 14.62], [-0.0, 3.66, 17.21], [1.83, 5.49, 17.21], [1.8, 5.41, 19.77], [-0.09, 3.65, 19.83], [-0.12, 3.4, 22.31], [1.62, 5.42, 22.4], [-1.37, 3.27, 46.99], [-0.71, 6.27, 46.37], [2.56, 3.0, 46.24], [-3.17, 5.06, 44.78], [0.11, 1.79, 44.52], [0.49, 5.07, 43.68], [-7.75, 13.31, 42.54], [-2.63, 4.54, 41.72], [-0.36, 2.26, 41.42], [-0.3, 5.87, 40.05], [1.97, 3.6, 39.75], [-3.88, 5.79, 38.96], [-1.14, 3.04, 37.77], [-0.78, 6.35, 36.98], [2.45, 3.13, 36.69], [-3.11, 5.01, 35.31], [0.12, 1.78, 35.01], [0.48, 5.09, 34.22], [-7.77, 13.33, 33.03], [-2.63, 4.54, 32.24], [-0.36, 2.26, 31.94], [-0.3, 5.87, 30.57], [1.97, 3.6, 30.27], [-3.9, 5.82, 29.39], [-1.18, 3.06, 28.28], [-0.77, 6.42, 27.53], [2.45, 3.07, 27.16], [-3.09, 5.19, 25.64], [-0.0, 1.84, 25.61], [0.6, 5.04, 25.01], [-6.86, 8.76, 46.99], [-6.21, 11.76, 46.37], [-2.94, 8.49, 46.24], [-8.66, 10.56, 44.78], [-5.38, 7.28, 44.52], [-5.0, 10.57, 43.68], [-2.25, 7.82, 42.54], [-8.12, 10.03, 41.72], [-5.85, 7.76, 41.42], [-5.8, 11.37, 40.05], [-3.53, 9.09, 39.75], [-9.38, 11.28, 38.96], [-6.63, 8.54, 37.77], [-6.27, 11.84, 36.98], [-3.05, 8.62, 36.69], [-8.6, 10.5, 35.31], [-5.37, 7.28, 35.01], [-5.02, 10.58, 34.22], [-2.27, 7.84, 33.03], [-8.12, 10.03, 32.24], [-5.85, 7.76, 31.94], [-5.8, 11.37, 30.57], [-3.53, 9.09, 30.27], [-9.4, 11.3, 29.39], [-6.66, 8.57, 28.27], [-6.36, 11.83, 27.53], [-2.99, 8.6, 27.16], [-8.82, 10.49, 25.62], [-5.42, 7.38, 25.63], [-4.99, 10.44, 25.01]], "relaxed_positions_A": [[-3.67, 10.99, 6.96], [-5.5, 9.15, 6.77], [-5.49, 9.16, 9.38], [-7.33, 10.99, 9.46], [-7.33, 7.33, 12.03], [-5.49, 9.16, 12.03], [-5.49, 9.16, 14.62], [-3.66, 7.33, 14.62], [-7.33, 7.33, 17.21], [-5.49, 9.16, 17.21], [-5.39, 9.18, 19.82], [-7.31, 7.43, 19.82], [-7.04, 7.44, 22.35], [-5.41, 9.39, 22.38], [-7.33, 10.99, 6.96], [-5.5, 12.82, 6.77], [-5.49, 12.82, 9.38], [-7.33, 14.65, 9.46], [-7.33, 10.99, 12.03], [-9.16, 9.16, 12.03], [-5.49, 12.82, 14.62], [-7.33, 7.33, 14.62], [-7.33, 10.99, 17.21], [-5.49, 12.82, 17.21], [-9.16, 9.22, 19.77], [-7.28, 11.0, 19.78], [-7.31, 11.09, 22.24], [-9.02, 9.19, 22.95], [-0.0, 7.32, 6.96], [-1.83, 5.49, 6.77], [-1.83, 5.49, 9.38], [-3.66, 7.32, 9.46], [-3.66, 3.66, 12.03], [-1.83, 5.49, 12.03], [-1.83, 5.49, 14.62], [0.0, 3.66, 14.62], [-3.66, 3.66, 17.21], [-1.83, 5.49, 17.21], [-1.89, 5.5, 19.77], [-0.01, 7.29, 19.78], [-0.1, 7.32, 22.24], [-1.86, 5.37, 22.95], [-3.67, 7.32, 6.96], [-1.83, 9.15, 6.77], [-1.83, 9.16, 9.38], [-3.66, 10.99, 9.46], [-3.66, 7.33, 12.03], [-1.83, 9.16, 12.03], [-5.49, 5.49, 14.62], [0.0, 7.33, 14.62], [-3.66, 7.33, 17.21], [-1.83, 9.16, 17.21], [-1.85, 9.15, 19.85], [-3.66, 7.3, 19.8], [-3.78, 7.39, 23.02], [-1.83, 9.08, 22.36], [3.66, 3.66, 6.96], [-9.16, 12.82, 6.77], [-9.16, 12.82, 9.38], [-0.0, 3.66, 9.46], [0.0, 0.0, 12.03], [1.83, 1.83, 12.03], [1.83, 1.83, 14.62], [-7.33, 10.99, 14.62], [0.0, 0.0, 17.21], [1.83, 1.83, 17.21], [-9.15, 12.84, 19.85], [-10.96, 10.99, 19.8], [-0.05, 0.13, 23.01], [-9.07, 12.83, 22.36], [-0.0, 3.66, 6.96], [1.83, 5.49, 6.77], [1.83, 5.49, 9.38], [-0.0, 7.32, 9.46], [0.0, 3.66, 12.03], [1.83, 5.49, 12.03], [-1.83, 1.83, 14.62], [3.66, 3.66, 14.62], [0.0, 3.66, 17.21], [1.83, 5.49, 17.21], [1.81, 5.4, 19.82], [-0.1, 3.65, 19.82], [-0.11, 3.38, 22.37], [1.61, 5.42, 22.38], [-1.4, 3.27, 46.97], [-0.74, 6.27, 46.35], [2.53, 3.0, 46.22], [-3.2, 5.07, 44.76], [0.08, 1.79, 44.51], [0.46, 5.07, 43.67], [-7.78, 13.31, 42.52], [-2.66, 4.54, 41.71], [-0.39, 2.26, 41.4], [-0.34, 5.88, 40.03], [1.93, 3.6, 39.73], [-3.92, 5.79, 38.95], [-1.17, 3.04, 37.75], [-0.81, 6.35, 36.96], [2.41, 3.13, 36.67], [-3.14, 5.01, 35.29], [0.09, 1.79, 34.99], [0.44, 5.09, 34.21], [-7.8, 13.33, 33.01], [-2.66, 4.54, 32.22], [-0.39, 2.26, 31.92], [-0.34, 5.88, 30.55], [1.93, 3.6, 30.25], [-3.93, 5.8, 29.45], [-1.19, 3.05, 28.31], [-0.77, 6.41, 27.49], [2.46, 3.07, 27.2], [-3.09, 5.17, 25.69], [0.03, 1.85, 25.59], [0.63, 5.05, 25.04], [-6.89, 8.76, 46.97], [-6.24, 11.77, 46.35], [-2.97, 8.5, 46.22], [-8.69, 10.56, 44.76], [-5.41, 7.28, 44.51], [-5.03, 10.57, 43.67], [-2.28, 7.82, 42.52], [-8.16, 10.03, 41.71], [-5.89, 7.76, 41.4], [-5.83, 11.37, 40.03], [-3.56, 9.1, 39.73], [-9.41, 11.29, 38.95], [-6.66, 8.54, 37.75], [-6.3, 11.84, 36.96], [-3.08, 8.62, 36.67], [-8.63, 10.51, 35.29], [-5.4, 7.28, 34.99], [-5.05, 10.59, 34.21], [-2.31, 7.84, 33.01], [-8.16, 10.03, 32.22], [-5.89, 7.76, 31.92], [-5.83, 11.37, 30.55], [-3.56, 9.1, 30.25], [-9.42, 11.3, 29.46], [-6.67, 8.56, 28.31], [-6.37, 11.81, 27.48], [-3.02, 8.56, 27.2], [-8.8, 10.46, 25.68], [-5.47, 7.33, 25.61], [-5.01, 10.39, 25.04]], "largest_force_eV_per_A": 0.079}, "run_times": ["structure search with the learned potential PET-MAD and D3 (144 atoms): 144 s on 16 vCPUs (Intel Xeon).", "r²SCAN+rVV10 potentials and edges of a bulk crystal in our DFT code, 2 runs (2 to 12 atoms): 3 to 7 s each on 16 vCPUs (AMD EPYC).", "HSE06 band edges of a bulk crystal in our DFT code, 2 runs (2 to 12 atoms): 4 to 13 s each on 16 vCPUs (AMD EPYC).", "r²SCAN+rVV10 relaxation of a slab in our DFT code, 3 runs (60 to 144 atoms): 92 to 640 s each on 16 vCPUs (AMD EPYC).", "r²SCAN+rVV10 single point of a slab in our DFT code, 3 runs (60 to 144 atoms): 46 to 230 s each on 16 vCPUs (AMD EPYC)."]}